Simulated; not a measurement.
{"formula": "La3Al2Si2", "space_group": "Immm", "property": "plasma frequency and Fermi velocity", "method": {"name": "r²SCAN", "program": "The DFT code and BoltzTraP2 26.3.1", "known_error": "In our tests on 28 metals, its plasma frequencies missed the measured ones by 13% in the median and were mostly too high, most of all in the magnets Fe and FeSn, at 1.7 and 2.6 times the measured."}, "notes": ["BoltzTraP2 interpolated the bands from 297 irreducible k-points. The sums over the Fermi surface are at 300 K, without spin–orbit coupling. The plasma frequency is Drude's, unscreened. All electrons are taken to have one mean free path λ, which isn't calculated. Correlations that make electrons heavier are left out.", "These are the figures of the magnetic order that is given, and can change much with that order.", "The remaining notes are on the crystal's structure and ground state.", "r²SCAN can give a metal moments that are too large, or that the real one lacks, and can choose the wrong order."], "caution": "The crystal's structure or ground state is in some doubt; see the notes after the results.", "structure": {"cell": {"a": 4.149, "b": 4.534, "c": 19.208}, "sites": [["La", "2a", 0, 0, 0], ["La", "4j", 0.5, 0, 0.1878], ["Al", "4i", 0, 0, 0.4334], ["Si", "4j", 0.5, 0, 0.3606]], "relaxed_in": "r²SCAN", "starting_structure": "a guess, made by putting other elements into another crystal's structure, and relaxing or resizing it with learned potentials"}, "values": {"plasma_frequency_eV": 2.09, "rms_fermi_velocity_1e5_m_per_s": 3.24, "resistivity_times_mean_free_path_1e-16_ohm_m2": 40.7, "lowest_plasma_frequency_eV": 0.9, "highest_plasma_frequency_eV": 3.15, "resistivity_times_mean_free_path_along_best_axis_1e-16_ohm_m2": 19.7, "resistivity_times_mean_free_path_along_worst_axis_1e-16_ohm_m2": 159}, "ground_state": {"method": "r²SCAN", "program": "dft", "energy_above_hull_meV_per_atom": 0, "magnetic_order": "antiferromagnetic"}, "notes_on_the_results": {"notes": ["The plasma frequency is 3.15 eV along a, 1.52 along b and 0.90 along c, with a root mean square of 2.09. On their own k-mesh, these sums have 0.41 states per eV and atom at the Fermi level.", "The resistivity times λ is 19.7 × 10⁻¹⁶ Ω m² along a, 59.6 along b and 159 along c, with a harmonic mean of 40.7.", "The remaining notes are on the crystal's structure and ground state.", "Learned potentials relaxed some other structures of this formula and put them higher, and DFT didn't calculate them, so one may still be lower."]}, "run_times": {"this_property": ["r²SCAN single point with band energies, 5 runs (14 atoms, 256 k-points, spin-polarised): from 33 s (bands at 55 k-points) to 97 s (bands at 320 k-points) on 16 vCPUs (AMD EPYC), summing to 4.9 min.", "BoltzTraP2, band interpolation and Boltzmann transport, 3 runs (14 atoms, 14 bands): from 4 s (55 irreducible k-points) to 4 s (297 irreducible k-points) on 4 vCPUs (AMD EPYC), summing to 12 s.", "Together these used 79 vCPU-minutes."]}}